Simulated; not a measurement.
{"series": "Wet etching by H₃O⁺ (hydrolysis), with 3 further water molecules: Si–OSi(OH)₃, with OH or F on the centre", "what_changes": "the number of F groups on the centre", "about": "These values are gathered from the members' own records, and the series may have further members that aren't given here. A pair of members is compared in the methods that have both. The methods disagree on it if two put it in opposite orders, each by more than any stated margin, and it's otherwise too close to tell if one is within that margin. Signs are counted likewise. A percentage is null where the mean size is within the margin. Agreement between methods doesn't show that they're right.", "quantities": [{"quantity": "the free-energy barrier at 25 °C, in kJ/mol, as the largest rise from the separate reactants, their complex or an intermediate", "methods_and_checks": ["Each cluster is a free molecule, whose name gives the bond that breaks after a dash, or as atoms 1 and 2 of its SMILES, and one step's rate isn't a film's etch rate. The functionals' values are def2-TZVPD single points by PySCF 2.15.1, in SMD water unless another continuum is named, on B3LYP-D4's structures, which a learned potential proposed, and with B3LYP-D4's vibrations. Any CCSD(T) is Psi4 1.11's DLPNO, with MP2's correction to the basis limit and ωB97M-V's solvation. The separate reactants are the cluster alone, and the etchant with its waters, each at 1 mol/L but for water, which is pure. Every method's barrier is along the path whose top is the lowest found by ωB97M-V, though it may start from a minimum beside that path, and every method's highest free energy is on that same path, which needn't be the lowest by the other methods. These calculations missed their check against measurements. ωB97M-V's barriers are 13 kJ/mol (17%) off on average for molecules in water, and order 49 of 53 clearly different pairs rightly, but its differences are about as far off as the measured ones are large. Against films' etch rates it's 27 kJ/mol (30%) off for Si, Ge and their compounds, and 44 (54%) too low for metals' oxides. It orders only 24 of 35 clear pairs of films rightly, and wrongly makes nitride faster than silica in dilute HF, and Ge slower than Si in H₂O₂.", "H₃O⁺ has to stay beside the bond, and one of its own few waters attacks, so its barrier is probably higher than in a bath. ", "Water's own path also runs in such a bath, so a barrier above water's doesn't mean that this etchant slows the step."], "members": [{"member": "Si(OH)₃–OSi(OH)₃", "note": "Associative.", "PBE0-D3(BJ)": 89.9, "r²SCAN-D4": 83.6, "LC-ωPBE-D3(BJ)": 90.8, "CCSD(T)": 94.7, "ωB97M-V in C-PCM": 87.2}, {"member": "Si(OH)₂F–OSi(OH)₃", "note": "Associative.", "PBE0-D3(BJ)": 75.6, "r²SCAN-D4": 70.3, "LC-ωPBE-D3(BJ)": 79.0, "CCSD(T)": 91.0, "ωB97M-V in C-PCM": 85.6}, {"member": "Si(OH)F₂–OSi(OH)₃", "note": "Associative.", "PBE0-D3(BJ)": 73.3, "r²SCAN-D4": 65.1, "LC-ωPBE-D3(BJ)": 73.7, "ωB97M-V in C-PCM": 82.7}, {"member": "SiF₃–OSi(OH)₃", "note": "Associative.", "PBE0-D3(BJ)": 68.4, "r²SCAN-D4": 63.3, "LC-ωPBE-D3(BJ)": 72.7, "CCSD(T)": 83.1, "ωB97M-V in C-PCM": 83.0}]}, {"quantity": "the path's highest free energy above the separate reactants at 25 °C, in kJ/mol", "methods_and_checks": ["Each cluster is a free molecule, whose name gives the bond that breaks after a dash, or as atoms 1 and 2 of its SMILES, and one step's rate isn't a film's etch rate. The functionals' values are def2-TZVPD single points by PySCF 2.15.1, in SMD water unless another continuum is named, on B3LYP-D4's structures, which a learned potential proposed, and with B3LYP-D4's vibrations. Any CCSD(T) is Psi4 1.11's DLPNO, with MP2's correction to the basis limit and ωB97M-V's solvation. The separate reactants are the cluster alone, and the etchant with its waters, each at 1 mol/L but for water, which is pure. Every method's barrier is along the path whose top is the lowest found by ωB97M-V, though it may start from a minimum beside that path, and every method's highest free energy is on that same path, which needn't be the lowest by the other methods. These calculations missed their check against measurements. ωB97M-V's barriers are 13 kJ/mol (17%) off on average for molecules in water, and order 49 of 53 clearly different pairs rightly, but its differences are about as far off as the measured ones are large. Against films' etch rates it's 27 kJ/mol (30%) off for Si, Ge and their compounds, and 44 (54%) too low for metals' oxides. It orders only 24 of 35 clear pairs of films rightly, and wrongly makes nitride faster than silica in dilute HF, and Ge slower than Si in H₂O₂.", "H₃O⁺ has to stay beside the bond, and one of its own few waters attacks, so its barrier is probably higher than in a bath. ", "Water's own path also runs in such a bath, so a barrier above water's doesn't mean that this etchant slows the step."], "members": [{"member": "Si(OH)₃–OSi(OH)₃", "PBE0-D3(BJ)": 89.9, "r²SCAN-D4": 83.6, "LC-ωPBE-D3(BJ)": 90.8, "CCSD(T)": 94.7, "ωB97M-V in C-PCM": 87.2}, {"member": "Si(OH)₂F–OSi(OH)₃", "PBE0-D3(BJ)": 75.6, "r²SCAN-D4": 70.3, "LC-ωPBE-D3(BJ)": 79.0, "CCSD(T)": 91.0, "ωB97M-V in C-PCM": 85.6}, {"member": "Si(OH)F₂–OSi(OH)₃", "PBE0-D3(BJ)": 73.3, "r²SCAN-D4": 65.1, "LC-ωPBE-D3(BJ)": 73.7, "ωB97M-V in C-PCM": 82.7}, {"member": "SiF₃–OSi(OH)₃", "PBE0-D3(BJ)": 68.4, "r²SCAN-D4": 63.3, "LC-ωPBE-D3(BJ)": 72.7, "CCSD(T)": 83.1, "ωB97M-V in C-PCM": 83.0}]}]}